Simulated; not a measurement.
{"material": "P6₃/mmc RhTe(10-10) on P-3m1 HfS₂(0001)", "family": "metals on semiconductors and insulators", "design": {"substrate": "HfS2", "film": "RhTe", "fit": 1}, "method": "One abrupt interface between two stoichiometric slabs in vacuum, at 0 K, with the film strained to the substrate. Indices are on the axes of each space group's standard setting. Each crystal was relaxed beforehand in r²SCAN+rVV10 in VASP. The learned potential PET-MAD ranked its faces and endings, and with D3 chose the arrangement, and but for magnetic metals and some other magnets set the film's thinning and inner displacements and each slab's far face, which DFT holds as they are. r²SCAN+rVV10 in our DFT code (PAW, 480 eV, dipole correction) relaxed up to 6 Å on each side of the interface, and the same atoms of each slab alone, for up to three pairs of endings. The values are those of the pair with the highest work of separation less the cost of its two cuts, which is the potential's less what the bare slabs gain in DFT. Band edges are those of the unstrained bulk crystals in HSE06, plus any spin–orbit shift from r²SCAN in VASP, lined up by the atoms' potentials in each slab's middle, and followed to the interface along any field there.", "check_against_measurements": {"summary": "The barriers were compared with published measurements on 249 pairs, whatever face was measured and with a pair's two barriers related by its measured gap, and were 0.45 eV off for electrons and 0.53 for holes (root mean square), with the largest misses on wide gaps. Their differences between two substrates under one metal beat predicting none, though for electrons only narrowly without the gaps of over 5 eV, but those between two metals on one substrate didn't: they were 0.44 eV off against 0.38, though 70% of those measured at 0.2 eV or more had the right sign. The works were compared with those of 62 pairs, mostly from liquid drops on ceramics or glass and then raised by 28% (the median by which the solid metals' calculated surface energies exceed their liquids' measured surface tensions), and were 0.76 J/m² too high on average, most of all on nitrides, SiC and diamond, and their differences were worse than predicting none (1.04 against 0.54 J/m²). The dipole is unchecked. Where two metals' barriers were calculated to differ by 0.65 eV or more, the measured difference was typically a third of that, so a ranking of metals is the calculation's, and may not hold in real contacts. The 25 electron barriers that were calculated at 0.6 eV or less, with 1.5 eV or more for holes, were 0.5 eV too low on average. About a fifth of the library was added after this comparison: most of its magnets, ordered alloys and semimetals, every crystal of over 24 atoms, and those with Pr, Nd or a noble gas. Eleven electron barriers with those metals, seven of them Cr's, were then 0.77 eV off, or 0.43 without Cr on BN, which was 2.2 eV too low. Three more were stopped unfinished.", "properties": {"electron barrier": {"bar": "missed, with an error in a change of substrate of 0.63 eV, against a bar of 0.40 and 1.31 for predicting no change", "least_change_taken_as_resolved": "0.65 eV"}, "hole barrier": {"bar": "missed, with an error in a change of substrate of 0.80 eV, against a bar of 0.40 and 1.71 for predicting no change", "least_change_taken_as_resolved": "0.8 eV"}}, "failed": {"a barrier's change between two metals on one substrate": "an error of 0.44 eV, against a bar of 0.40 and 0.38 for predicting no change", "work of separation": "an error in a change of 1.04 J/m², against a bar of 0.45 and 0.54 for predicting no change"}}, "known_limit": "Against measurements of liquid metals on crystals with a gap, this method's works of separation did worse than predicting no change. They are those of ideal, clean faces, and can be many times the measured ones, above all on diamond, SiC and nitrides.", "warnings": ["Nothing tests how far the two crystals would react in time, or whether this interface could be grown. Other faces, endings or oxygen contents can give very different values."], "substrate": {"formula": "HfS2", "space_group": "P-3m1", "lattice_lengths_A": [3.63, 3.63, 5.885], "face": "(0001)", "cells_in_the_ending": 1, "outer_planes_before_relaxing": "S, Hf at 1.4 Å, S at 2.9 Å", "on_the_relaxed_bare_face": "each element's outermost atom lies at a depth of 0.0 Å for S and 1.4 Å for Hf", "hse06_gap_eV": 1.85, "r2scan_rvv10_gap_without_spin_orbit_coupling_eV": 1.33, "spin_orbit_coupling_included": true, "bare_ionisation_energy_eV": 6.81, "bare_electron_affinity_eV": 4.96}, "film": {"formula": "RhTe", "space_group": "P6_3/mmc", "lattice_lengths_A": [4.006, 4.006, 5.693], "face": "(10-10)", "cells_in_the_ending": 1, "outer_planes_before_relaxing": "Te, Rh₂ at 1.2 Å, Te at 2.3 Å", "on_the_relaxed_bare_face": "each element's outermost atom lies at a depth of 0.0 Å for Te and 1.3 Å for Rh", "note": "The lattice lengths are the unstrained crystal's, and the bare levels the strained film's.", "bare_work_function_eV": 4.81}, "fit": "5 cells of RhTe(10-10) on 10 of HfS₂(0001), with [2-42-3] along [5-4-10], in 114.1 Å² and 200 atoms; the film is strained by +4.5% and −4.3% in the plane and +0.5% along its normal", "values": {"electron_barrier_eV": 0.3, "hole_barrier_eV": 1.54, "work_of_separation_J_per_m2": 0.26, "shortest_distance_across_A": 3.31, "interface_dipole_eV": -0.46}, "standard_errors": {}, "definitions": {"electron_barrier_eV": "The substrate's conduction edge less the Fermi level.", "hole_barrier_eV": "The Fermi level less the substrate's valence edge.", "work_of_separation_J_per_m2": "The energy to part the interface into two relaxed slabs, with the film still strained.", "shortest_distance_across_A": "The shortest distance between an atom of the substrate and one of the film.", "interface_dipole_eV": "How far joining raises the film's levels against the substrate's, from where a common vacuum level puts them."}, "search": ["the learned potential PET-MAD, with D3's dispersion, relaxed 32 placings, and has a work of separation of 0.29 J/m² for this one", "HfS₂ ends, before relaxing and in one cell of its face, in S, Hf at 1.4 Å, S at 2.9 Å", "RhTe ends, before relaxing and in one cell of its face, in Te, Rh₂ at 1.2 Å, Te at 2.3 Å"], "other_endings": [], "bonding": "shortest distance across 3.31 Å (Te–S, the film's atom first); contacts within 1.17 times their covalent radii and 0.7 Å of both atoms' shortest: none", "structure": {"cell_A": [[-1.815, 9.431, 0.0], [-10.889, -6.287, 0.0], [0.0, 0.0, 50.4]], "symbols": "S Hf S S Hf S S Hf S S Hf S S Hf S S Hf S S Hf S S Hf S S Hf S S Hf S S Hf S S Hf S S Hf S S Hf S S Hf S S Hf S S Hf S S Hf S S Hf S S Hf S S Hf S S Hf S S Hf S S Hf S S Hf S S Hf S S Hf S S Hf S S Hf S S Hf S S Hf S S Hf S S Hf S S Hf S S Hf S S Hf S S Hf S S Hf S S Hf S S Hf S Te Rh Rh Te Te Rh Rh Te Te Rh Rh Te Te Rh Rh Te Te Rh Rh Te Te Rh Rh Te Te Rh Rh Te Te Rh Rh Te Te Rh Rh Te Te Rh Rh Te Te Rh Rh Te Te Rh Rh Te Te Rh Rh Te Te Rh Rh Te Te Rh Rh Te Te Rh Rh Te Te Rh Rh Te Te Rh Rh Te Te Rh Rh Te Te Rh Rh Te", "substrate_atoms": 120, "positions_from_the_learned_potential_A": [[-7.26, -2.1, 7.06], [-9.08, -3.16, 8.5], [-9.08, -1.06, 9.93], [-7.26, -2.1, 12.94], [-9.07, -3.14, 14.38], [-9.07, -1.05, 15.81], [-7.26, -2.1, 18.83], [-9.07, -3.14, 20.26], [-9.07, -1.05, 21.7], [-7.28, -2.09, 24.66], [-9.06, -3.13, 26.14], [-9.04, -1.02, 27.57], [-9.08, 1.04, 7.06], [-10.89, -0.01, 8.5], [-10.89, 2.09, 9.93], [-9.07, 1.05, 12.94], [-10.89, -0.0, 14.38], [-10.89, 2.1, 15.81], [-9.07, 1.05, 18.83], [-10.89, -0.0, 20.26], [-10.89, 2.1, 21.7], [-9.08, 1.07, 24.68], [-10.88, 0.01, 26.14], [-10.87, 2.11, 27.57], [-5.45, 7.33, 7.06], [-7.27, 6.27, 8.5], [-5.45, -1.06, 9.93], [-3.63, -2.1, 12.94], [-7.26, 6.29, 14.38], [-5.44, -1.05, 15.81], [-3.63, -2.1, 18.83], [-7.26, 6.29, 20.26], [-5.44, -1.05, 21.7], [-3.6, -2.08, 24.66], [-5.44, -3.13, 26.05], [-5.43, -1.03, 27.48], [-5.45, 1.04, 7.06], [-7.27, -0.01, 8.5], [-7.26, 2.09, 9.93], [-5.44, 1.05, 12.94], [-7.26, -0.0, 14.38], [-7.26, 2.1, 15.81], [-5.44, 1.05, 18.83], [-7.26, -0.0, 20.26], [-7.26, 2.1, 21.7], [-5.43, 1.06, 24.65], [-7.25, 0.02, 26.07], [-7.23, 2.11, 27.54], [-7.26, 4.18, 7.06], [-9.08, 3.13, 8.5], [-9.08, 5.23, 9.93], [-7.26, 4.19, 12.94], [-9.07, 3.14, 14.38], [-9.07, 5.24, 15.81], [-7.26, 4.19, 18.83], [-9.07, 3.14, 20.26], [-9.07, 5.24, 21.7], [-7.26, 4.19, 24.65], [-9.06, 3.16, 26.11], [-7.22, -4.17, 27.56], [-1.82, 1.04, 7.06], [-3.64, -0.01, 8.5], [-3.63, 2.09, 9.93], [-1.81, 1.05, 12.94], [-3.63, -0.0, 14.38], [-3.63, 2.1, 15.81], [-1.81, 1.05, 18.83], [-3.63, -0.0, 20.26], [-3.63, 2.1, 21.7], [-1.78, 1.07, 24.68], [-3.61, 0.02, 26.08], [-3.63, 2.11, 27.54], [-3.63, 4.18, 7.06], [-5.45, 3.13, 8.5], [-5.45, 5.23, 9.93], [-3.63, 4.19, 12.94], [-5.44, 3.14, 14.38], [-5.44, 5.24, 15.81], [-3.63, 4.19, 18.83], [-5.44, 3.14, 20.26], [-5.44, 5.24, 21.7], [-3.6, 4.21, 24.67], [-5.43, 3.15, 26.07], [-5.45, 5.26, 27.49], [-10.89, 4.18, 7.06], [-1.82, 9.42, 8.5], [-10.89, -4.2, 9.93], [-9.07, -5.24, 12.94], [0.0, 0.0, 14.38], [-10.89, -4.19, 15.81], [-9.07, -5.24, 18.83], [0.0, 0.0, 20.26], [-10.89, -4.19, 21.7], [-9.07, -5.22, 24.7], [-10.88, -6.28, 26.13], [-10.88, -4.17, 27.57], [-10.89, -2.1, 7.06], [-1.82, 3.13, 8.5], [-1.82, 5.23, 9.93], [-10.89, -2.1, 12.94], [-1.81, 3.14, 14.38], [-1.81, 5.24, 15.81], [-10.89, -2.1, 18.83], [-1.81, 3.14, 20.26], [-1.81, 5.24, 21.7], [-10.87, -2.07, 24.71], [-1.8, 3.16, 26.12], [-1.82, 5.26, 27.58], [-1.82, 7.33, 7.06], [-3.64, 6.27, 8.5], [-3.63, 8.38, 9.93], [-1.81, 7.33, 12.94], [-3.63, 6.29, 14.38], [-3.63, 8.38, 15.81], [-1.81, 7.33, 18.83], [-3.63, 6.29, 20.26], [-3.63, 8.38, 21.7], [-1.79, 7.35, 24.7], [-3.62, 6.31, 26.1], [-1.81, -1.04, 27.56], [-9.29, -2.36, 43.34], [-6.89, -2.59, 42.06], [-8.79, -4.66, 42.05], [-10.2, 2.35, 41.08], [-7.84, -3.62, 39.85], [-7.21, 5.65, 38.74], [-9.2, 3.45, 38.74], [-11.65, 3.61, 37.53], [-9.29, -2.36, 36.43], [-6.84, -2.52, 35.23], [-8.84, -4.72, 35.23], [-10.2, 2.36, 34.11], [-7.82, -3.62, 32.89], [-8.26, -1.2, 31.91], [-10.34, -3.53, 31.91], [-11.65, 3.62, 30.63], [-2.39, -0.48, 43.34], [-1.81, 8.73, 42.06], [-3.71, 6.66, 42.05], [-3.3, 4.24, 41.08], [-2.76, 7.7, 39.85], [-11.2, 1.25, 38.74], [-2.3, 5.33, 38.74], [-4.75, 5.5, 37.53], [-2.39, -0.47, 36.43], [-1.76, 8.79, 35.23], [-3.76, 6.59, 35.23], [-3.3, 4.24, 34.12], [-2.78, 7.7, 32.89], [-1.34, 0.69, 31.9], [-3.48, -1.63, 31.9], [-4.71, 5.54, 30.66], [-8.2, 4.55, 43.34], [-5.8, 4.33, 42.06], [-7.7, 2.26, 42.05], [-7.29, -0.16, 41.08], [-6.75, 3.3, 39.85], [-4.3, 3.14, 38.74], [-6.3, 0.93, 38.74], [-8.75, 1.1, 37.53], [-8.2, 4.55, 36.43], [-5.76, 4.39, 35.22], [-7.75, 2.19, 35.23], [-7.29, -0.16, 34.12], [-6.76, 3.26, 32.88], [-7.12, 5.69, 31.91], [-9.26, 3.38, 31.89], [-8.77, 1.09, 30.63], [-1.31, 6.44, 43.34], [-9.79, -0.08, 42.06], [-0.8, 4.15, 42.05], [-0.4, 1.72, 41.08], [-10.74, -1.1, 39.85], [-8.29, -1.26, 38.74], [-10.29, -3.47, 38.74], [-1.85, 2.98, 37.53], [-1.31, 6.44, 36.43], [-9.75, -0.01, 35.23], [-0.85, 4.08, 35.23], [-0.4, 1.72, 34.11], [-10.74, -1.1, 32.9], [-11.16, 1.32, 31.91], [-2.34, 5.26, 31.91], [-1.84, 2.98, 30.64], [-5.3, 2.04, 43.34], [-2.9, 1.81, 42.06], [-4.79, -0.25, 42.05], [-6.21, 6.75, 41.08], [-3.84, 0.78, 39.85], [-1.4, 0.62, 38.74], [-3.39, -1.58, 38.74], [-5.84, -1.42, 37.53], [-5.3, 2.04, 36.43], [-2.85, 1.88, 35.23], [-4.85, -0.31, 35.22], [-6.2, 6.76, 34.12], [-3.85, 0.8, 32.88], [-4.25, 3.23, 31.9], [-6.35, 0.84, 31.89], [-5.89, -1.48, 30.66]], "relaxed_positions_A": [[-7.26, -2.1, 7.06], [-9.08, -3.16, 8.5], [-9.08, -1.06, 9.93], [-7.26, -2.1, 12.94], [-9.07, -3.14, 14.38], [-9.07, -1.05, 15.81], [-7.26, -2.1, 18.83], [-9.07, -3.14, 20.26], [-9.07, -1.05, 21.7], [-7.28, -2.1, 24.66], [-9.07, -3.14, 26.14], [-9.05, -1.04, 27.57], [-9.08, 1.04, 7.06], [-10.89, -0.01, 8.5], [-10.89, 2.09, 9.93], [-9.07, 1.05, 12.94], [-10.89, 0.0, 14.38], [-10.89, 2.1, 15.81], [-9.07, 1.05, 18.83], [-10.89, 0.0, 20.26], [-10.89, 2.1, 21.7], [-9.09, 1.05, 24.68], [-10.88, -0.0, 26.15], [-10.87, 2.1, 27.57], [-5.45, 7.33, 7.06], [-7.27, 6.27, 8.5], [-5.45, -1.06, 9.93], [-3.63, -2.1, 12.94], [-7.26, 6.29, 14.38], [-5.44, -1.05, 15.81], [-3.63, -2.1, 18.83], [-7.26, 6.29, 20.26], [-5.44, -1.05, 21.7], [-3.61, -2.08, 24.65], [-5.45, -3.14, 26.05], [-5.44, -1.05, 27.49], [-5.45, 1.04, 7.06], [-7.27, -0.01, 8.5], [-7.26, 2.09, 9.93], [-5.44, 1.05, 12.94], [-7.26, 0.0, 14.38], [-7.26, 2.1, 15.81], [-5.44, 1.05, 18.83], [-7.26, 0.0, 20.26], [-7.26, 2.1, 21.7], [-5.44, 1.05, 24.65], [-7.26, 0.01, 26.08], [-7.24, 2.09, 27.54], [-7.26, 4.18, 7.06], [-9.08, 3.13, 8.5], [-9.08, 5.23, 9.93], [-7.26, 4.19, 12.94], [-9.07, 3.14, 14.38], [-9.07, 5.24, 15.81], [-7.26, 4.19, 18.83], [-9.07, 3.14, 20.26], [-9.07, 5.24, 21.7], [-7.27, 4.18, 24.65], [-9.07, 3.15, 26.12], [-7.23, -4.18, 27.56], [-1.82, 1.04, 7.06], [-3.64, -0.01, 8.5], [-3.63, 2.09, 9.93], [-1.81, 1.05, 12.94], [-3.63, 0.0, 14.38], [-3.63, 2.1, 15.81], [-1.81, 1.05, 18.83], [-3.63, 0.0, 20.26], [-3.63, 2.1, 21.7], [-1.79, 1.06, 24.68], [-3.62, 0.01, 26.09], [-3.64, 2.1, 27.55], [-3.63, 4.18, 7.06], [-5.45, 3.13, 8.5], [-5.45, 5.23, 9.93], [-3.63, 4.19, 12.94], [-5.44, 3.14, 14.38], [-5.44, 5.24, 15.81], [-3.63, 4.19, 18.83], [-5.44, 3.14, 20.26], [-5.44, 5.24, 21.7], [-3.6, 4.2, 24.67], [-5.44, 3.15, 26.08], [-5.46, 5.24, 27.5], [-10.89, 4.18, 7.06], [-1.82, 9.42, 8.5], [-10.89, -4.2, 9.93], [-9.07, -5.24, 12.94], [0.0, 0.0, 14.38], [-10.89, -4.19, 15.81], [-9.07, -5.24, 18.83], [0.0, 0.0, 20.26], [-10.89, -4.19, 21.7], [-9.07, -5.23, 24.7], [-10.89, -6.29, 26.13], [-10.89, -4.19, 27.58], [-10.89, -2.1, 7.06], [-1.82, 3.13, 8.5], [-1.82, 5.23, 9.93], [-10.89, -2.1, 12.94], [-1.81, 3.14, 14.38], [-1.81, 5.24, 15.81], [-10.89, -2.1, 18.83], [-1.81, 3.14, 20.26], [-1.81, 5.24, 21.7], [-10.88, -2.09, 24.7], [-1.81, 3.15, 26.12], [-1.82, 5.25, 27.58], [-1.82, 7.33, 7.06], [-3.64, 6.27, 8.5], [-3.63, 8.38, 9.93], [-1.81, 7.33, 12.94], [-3.63, 6.29, 14.38], [-3.63, 8.38, 15.81], [-1.81, 7.33, 18.83], [-3.63, 6.29, 20.26], [-3.63, 8.38, 21.7], [-1.79, 7.34, 24.69], [-3.62, 6.3, 26.1], [-1.82, -1.05, 27.57], [-9.29, -2.37, 43.34], [-6.89, -2.59, 42.06], [-8.79, -4.66, 42.06], [-10.2, 2.35, 41.08], [-7.84, -3.62, 39.86], [-7.21, 5.65, 38.75], [-9.2, 3.44, 38.75], [-11.65, 3.61, 37.53], [-9.29, -2.37, 36.44], [-6.84, -2.52, 35.26], [-8.84, -4.73, 35.26], [-10.2, 2.35, 34.14], [-7.83, -3.63, 32.93], [-8.27, -1.22, 31.98], [-10.32, -3.51, 31.98], [-11.65, 3.62, 30.72], [-2.4, -0.48, 43.34], [-1.81, 8.72, 42.06], [-3.71, 6.66, 42.06], [-3.3, 4.23, 41.08], [-2.76, 7.69, 39.86], [-11.2, 1.25, 38.75], [-2.3, 5.33, 38.75], [-4.76, 5.49, 37.53], [-2.4, -0.48, 36.44], [-1.76, 8.8, 35.26], [-3.76, 6.59, 35.26], [-3.3, 4.24, 34.15], [-2.77, 7.7, 32.93], [-1.37, 0.69, 31.96], [-3.44, -1.62, 31.98], [-4.72, 5.52, 30.74], [-8.2, 4.55, 43.34], [-5.8, 4.32, 42.06], [-7.7, 2.26, 42.06], [-7.3, -0.17, 41.08], [-6.75, 3.29, 39.86], [-4.3, 3.13, 38.75], [-6.3, 0.93, 38.75], [-8.75, 1.09, 37.53], [-8.2, 4.55, 36.44], [-5.75, 4.39, 35.26], [-7.75, 2.19, 35.26], [-7.3, -0.17, 34.15], [-6.75, 3.27, 32.93], [-7.16, 5.69, 31.98], [-9.23, 3.39, 31.96], [-8.77, 1.08, 30.71], [-1.31, 6.43, 43.34], [-9.8, -0.08, 42.06], [-0.8, 4.14, 42.06], [-0.4, 1.72, 41.08], [-10.74, -1.11, 39.86], [-8.3, -1.27, 38.75], [-10.29, -3.47, 38.75], [-1.85, 2.98, 37.53], [-1.31, 6.44, 36.44], [-9.74, -0.0, 35.26], [-0.86, 4.07, 35.26], [-0.4, 1.72, 34.14], [-10.74, -1.1, 32.94], [-11.18, 1.31, 31.97], [-2.33, 5.29, 31.98], [-1.83, 2.99, 30.72], [-5.3, 2.03, 43.34], [-2.9, 1.81, 42.06], [-4.8, -0.26, 42.06], [-6.21, 6.75, 41.08], [-3.85, 0.78, 39.86], [-1.4, 0.62, 38.75], [-3.39, -1.59, 38.75], [-5.84, -1.42, 37.53], [-5.3, 2.04, 36.44], [-2.85, 1.88, 35.26], [-4.85, -0.32, 35.26], [-6.21, 6.75, 34.15], [-3.85, 0.79, 32.93], [-4.26, 3.2, 31.98], [-6.34, 0.87, 31.97], [-5.88, -1.46, 30.74]], "largest_force_eV_per_A": 0.014}, "run_times": ["structure search with the learned potential PET-MAD and D3 (200 atoms): 225 s on 16 vCPUs (AMD EPYC).", "r²SCAN+rVV10 potentials and edges of a bulk crystal in our DFT code (3 atoms): 5 s on 16 vCPUs (AMD EPYC).", "HSE06 band edges of a bulk crystal in our DFT code (3 atoms): 8 s on 16 vCPUs (AMD EPYC).", "r²SCAN+rVV10 relaxation of a slab in our DFT code, 3 runs (80 to 200 atoms): 42 to 1,165 s each on 16 vCPUs (AMD EPYC, Intel Xeon).", "r²SCAN+rVV10 single point of a slab in our DFT code (200 atoms): 541 s on 60 vCPUs (AMD EPYC).", "r²SCAN+rVV10 single point of a slab in our DFT code, 2 runs (80 to 120 atoms): 160 to 227 s each on 16 vCPUs (AMD EPYC, Intel Xeon)."]}